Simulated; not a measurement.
{"formula": "NaInAs", "space_group": "C2/m", "property": "effective masses", "method": {"name": "r²SCAN+rVV10 without spin–orbit coupling or phonons, as the bare bands' conductivity masses, averaged over each edge's carriers at 300 K", "program": "The DFT code and BoltzTraP2 26.3.1", "known_error": "In our tests against HSE06 with spin–orbit coupling, r²SCAN's mean masses were 8% off for the electrons of 12 semiconductors and 13% off for the holes of nine, which were mostly too light."}, "notes": ["A carrier's mass is the harmonic mean over directions.", "The distance to the next band is the least at one k-point, among the states within 0.1 eV of the edge.", "Coordinates of k are in the reciprocal axes of the conventional cell."], "caution": "The crystal's structure or ground state is in some doubt; see the notes after the results.", "structure": {"cell": {"a": 10.338, "b": 4.206, "c": 7.444, "beta": 101.14}, "sites": [["Na", "4i", 0.1237, 0, 0.3399], ["In", "4i", 0.3796, 0, 0.0598], ["As", "4i", 0.1789, 0, 0.7451]], "relaxed_in": "r²SCAN+rVV10", "starting_structure": "a guess, made by putting other elements into another crystal's structure, and relaxing or resizing it with learned potentials"}, "values": {"electron_mass_mₑ": 0.18, "electron_masses_by_direction_mₑ": {"along b": 0.12, "at 9° from [10−1]": 0.17, "at 23° from the normal to the ab plane": 0.39}, "electron_density_of_states_mass_mₑ": 0.34, "effective_density_of_conduction_states_at_300_K_per_cm3": 4.9e+18, "conduction_bottom_at": "near k = (0.55, 0, −0.16)", "distance_to_the_next_conduction_band_eV": 0.48, "hole_mass_mₑ": 0.5, "hole_masses_by_direction_mₑ": {"at 22° from c": 0.21, "along b": 1.5, "at 6° from [101]": 1.5}, "hole_density_of_states_mass_mₑ": 1.3, "effective_density_of_valence_states_at_300_K_per_cm3": 3.6e+19, "valence_top_at": "zone-boundary point k = (1, 0, 0)", "distance_to_the_next_valence_band_eV": 0.54}, "ground_state": {"method": "r²SCAN+rVV10", "program": "dft", "energy_above_hull_meV_per_atom": 0, "magnetic_order": "none"}, "notes_on_the_results": {"notes": ["The remaining notes are on the crystal's structure and ground state.", "At its size, the gap in r²SCAN+rVV10 is typically 20 to 40% too narrow, by our tests, and can be under half the real one."]}, "run_times": {"this_property": ["r²SCAN+rVV10 single point with band energies (6 atoms, 162 k-points, bands at 102 k-points): 17 s on 4 vCPUs (Intel Xeon).", "r²SCAN+rVV10 single point with band energies, 4 runs (6 atoms, 162 k-points): from 6 s (bands at 247 k-points) to 10 s (bands at 320 k-points) on 16 vCPUs (Intel Xeon), summing to 31 s.", "BoltzTraP2, band interpolation and Boltzmann transport (6 atoms, 2 bands, 597 irreducible k-points): 7 s on 4 vCPUs (AMD EPYC).", "Together these used 9.9 vCPU-minutes."]}}